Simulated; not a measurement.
{"formula": "YIr2Al5", "space_group": "Immm", "property": "orbital make-up of the electronic states", "method": {"name": "r²SCAN, with Löwdin's projections of the states", "program": "our DFT code", "known_error": "In our tests on 61 crystals, our DFT code and VASP agreed within 0.05 eV on a centre and 1 point on a share nine times in ten, but another choice of orbitals often changes a share by 10 to 60% of itself, and typically moves a centre by 0.1 eV, or by 0.3 for an early metal's d and 0.7 for a metal's p."}, "notes": ["Our DFT code projects the states on free atoms' orbitals, made orthogonal by Löwdin's method, and our own script averages over energy, so counts and shares are approximate.", "A shell's centre is the mean energy of the middle 80% of its filled states, over all its element's atoms, and its marks are the means around their 10% and 90% points. Its count includes its share of the bonds, so a formally empty shell has one too.", "Energies are from the Fermi level, and states are counted down to −12 eV, or −17 for Y 4d and Al 3p. A shell may have gaps between its marks, so its centre is a mean and needn't be a level. Weight in a distant band can pull a mark far out, and the centre too.", "Densities of states are of both spins, and are converged to about 5%, except beside narrow peaks and in dips. Those at the Fermi level are averaged over about 0.1 eV, so beside a steep edge they take in its tail.", "The rest of the states lies in shells that aren't named, such as most elements' outer s, or in no orbital, as between the atoms. Most metals' empty p shells aren't projected on, so their neighbours' counts and shares take in part of that weight.", "The d shell of Y is wide enough to take in part of the neighbours' states, so its weight in the filled states and at the Fermi level can be too high.", "These states are calculated without spin–orbit coupling, which would split Ir 5d."], "structure": {"cell": {"a": 3.943, "b": 7.383, "c": 9.705}, "sites": [["Y", "2a", 0, 0, 0], ["Ir", "4j", 0.5, 0, 0.2522], ["Al", "2d", 0.5, 0, 0.5], ["Al", "8l", 0, 0.1884, 0.3435]], "relaxed_in": "r²SCAN", "starting_structure": "a guess, made by putting other elements into a known structure and scaling its cell"}, "values": {"filled_shells": {"Y 4d": {"electrons_per_atom": 1.9, "centre_eV": -2.47, "lower_mark_eV": -5.9, "upper_mark_eV": -0.4}, "Ir 5d": {"electrons_per_atom": 8.3, "centre_eV": -3.29, "lower_mark_eV": -5.1, "upper_mark_eV": -1.3}, "Al 3p": {"electrons_per_atom": 2.1, "centre_eV": -3.82, "lower_mark_eV": -7.8, "upper_mark_eV": -0.6}}, "states_at_the_fermi_level_per_eV_per_atom": 0.43, "mean_states_per_eV_per_atom_in_ranges_from_the_fermi_level": {"−1.5 to 0 eV": 0.49, "−0.3 to 0 eV": 0.45, "0 to 0.3 eV": 0.38, "0 to 1.5 eV": 0.33}, "shares_at_the_fermi_level_percent": {"Al 3p": 47, "Ir 5d": 25, "Y 4d": 14, "the rest": 13}, "states_at_the_fermi_level_per_eV_per_atom_of_its_element": {"Y 4d": 0.48, "Ir 5d": 0.44, "Al 3p": 0.33}}, "ground_state": {"method": "r²SCAN", "program": "our DFT code", "energy_above_hull_meV_per_atom": 140, "magnetic_order": "none"}, "notes_on_the_results": {"notes": ["Within 1.5 eV of the Fermi level the density of states, per eV and atom and averaged over about 0.1 eV, is highest (0.60) at −0.95 eV. Within 1.5 eV of the Fermi level it is lowest (0.26) at +0.55 eV."]}, "run_times": {"this_property": ["Our DFT code, r²SCAN single point with density of states (8 atoms, 10×10×10 k-mesh, 19×19×19 k-mesh for the density of states): 24 s on 16 vCPUs (AMD EPYC)."]}}